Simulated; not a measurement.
{"formula": "Mo3ReBe8", "space_group": "P3m1", "property": "orbital make-up of the electronic states", "method": {"name": "r²SCAN, with Löwdin's projections of the states", "program": "our DFT code", "known_error": "In our tests on 61 crystals, our DFT code and VASP agreed within 0.05 eV on a centre and 1 point on a share nine times in ten, but another choice of orbitals often changes a share by 10 to 60% of itself, and typically moves a centre by 0.1 eV, or by 0.3 for an early metal's d and 0.7 for a metal's p."}, "notes": ["Our DFT code projects the states on free atoms' orbitals, made orthogonal by Löwdin's method, and our own script averages over energy, so counts and shares are approximate.", "A shell's centre is the mean energy of the middle 80% of its filled states, over all its element's atoms, and its marks are the means around their 10% and 90% points. Its count includes its share of the bonds, so a formally empty shell has one too.", "Energies are from the Fermi level, and states are counted down to −12 eV, or −17 for Mo 4d. A shell may have gaps between its marks, so its centre is a mean and needn't be a level. Weight in a distant band can pull a mark far out, and the centre too.", "Densities of states are of both spins, and are converged to about 5%, except beside narrow peaks and in dips. Those at the Fermi level are averaged over about 0.1 eV, so beside a steep edge they take in its tail.", "The rest of the states lies in shells that aren't named, such as most elements' outer s, or in no orbital, as between the atoms. Most metals' empty p shells aren't projected on, so their neighbours' counts and shares take in part of that weight.", "These states are calculated without spin–orbit coupling, which would split Re 5d."], "structure": {"cell": {"a": 4.408, "c": 7.259}, "sites": [["Mo", "1a", 0, 0, 0], ["Mo", "1a", 0, 0, 0.3763], ["Mo", "1b", "1/3", "2/3", 0.5032], ["Re", "1b", "1/3", "2/3", 0.8769], ["Be", "1c", "2/3", "1/3", 0.4401], ["Be", "1c", "2/3", "1/3", 0.9389], ["Be", "3d", 0.4969, 0.5031, 0.1877], ["Be", "3d", 0.8362, 0.1638, 0.6914]], "relaxed_in": "r²SCAN", "starting_structure": "a guess, made by putting other elements into another crystal's structure, and relaxing or resizing it with learned potentials"}, "values": {"filled_shells": {"Mo 4d": {"electrons_per_atom": 5.1, "centre_eV": -2.72, "lower_mark_eV": -5.4, "upper_mark_eV": -1.0}, "Re 5d": {"electrons_per_atom": 5.7, "centre_eV": -3.12, "lower_mark_eV": -5.5, "upper_mark_eV": -1.3}}, "states_at_the_fermi_level_per_eV_per_atom": 0.22, "mean_states_per_eV_per_atom_in_ranges_from_the_fermi_level": {"−1.5 to 0 eV": 0.32, "−0.3 to 0 eV": 0.18, "0 to 0.3 eV": 0.28, "0 to 1.5 eV": 0.3}, "shares_at_the_fermi_level_percent": {"Mo 4d": 56, "Re 5d": 16, "the rest": 28}, "states_at_the_fermi_level_per_eV_per_atom_of_its_element": {"Mo 4d": 0.5, "Re 5d": 0.43}}, "ground_state": {"method": "r²SCAN", "program": "our DFT code", "energy_above_hull_meV_per_atom": 0, "magnetic_order": "none"}, "notes_on_the_results": {"notes": ["Within 1.5 eV of the Fermi level the density of states, per eV and atom and averaged over about 0.1 eV, is highest (0.53) at −1.25 eV. Within 1.5 eV of the Fermi level it is lowest (0.18) at −0.20 eV."]}, "run_times": {"this_property": ["Our DFT code, r²SCAN single point with density of states (12 atoms, 405 k-points, 2,601-point k-mesh for the density of states): 10 s on 16 vCPUs (AMD EPYC)."]}}